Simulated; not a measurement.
{"formula": "La2Pt9In", "space_group": "Cmmm", "property": "orbital make-up of the electronic states", "method": {"name": "r²SCAN, with Löwdin's projections of the states", "program": "our DFT code", "known_error": "In our tests on 61 crystals, our DFT code and VASP agreed within 0.05 eV on a centre and 1 point on a share nine times in ten, but another choice of orbitals often changes a share by 10 to 60% of itself, and typically moves a centre by 0.1 eV, or by 0.3 for an early metal's d and 0.7 for a metal's p."}, "notes": ["Our DFT code projects the states on free atoms' orbitals, made orthogonal by Löwdin's method, and our own script averages over energy, so counts and shares are approximate.", "A shell's centre is the mean energy of the middle 80% of its filled states, over all its element's atoms, and its marks are the means around their 10% and 90% points. Its count includes its share of the bonds, so a formally empty shell has one too.", "Energies are from the Fermi level, and states are counted down to −12 eV, or −17 for La 5d, In 5s and In 5p. A shell may have gaps between its marks, so its centre is a mean and needn't be a level. Weight in a distant band can pull a mark far out, and the centre too.", "Densities of states are of both spins, and are converged to about 5%, except beside narrow peaks and in dips. Those at the Fermi level are averaged over about 0.1 eV, so beside a steep edge they take in its tail.", "The rest of the states lies in shells that aren't named, such as most elements' outer s, or in no orbital, as between the atoms. Most metals' empty p shells aren't projected on, so their neighbours' counts and shares take in part of that weight.", "The d shell of La is wide enough to take in part of the neighbours' states, so its weight in the filled states and at the Fermi level can be too high.", "The f shell of La is empty in the free atom, so its count is mixed in from other states, and its weight in the filled states and at the Fermi level depends much on the projection.", "These states are calculated without spin–orbit coupling, which would split In 5p and Pt 5d."], "values": {"filled_shells": {"La 5d": {"electrons_per_atom": 2.0, "centre_eV": -3.27, "lower_mark_eV": -6.1, "upper_mark_eV": -0.8}, "La 4f": {"electrons_per_atom": 0.2, "centre_eV": -2.2, "lower_mark_eV": -4.8, "upper_mark_eV": -0.5}, "Pt 5d": {"electrons_per_atom": 9.0, "centre_eV": -3.21, "lower_mark_eV": -5.5, "upper_mark_eV": -1.1}, "In 5s": {"electrons_per_atom": 1.2, "centre_eV": -6.77, "lower_mark_eV": -8.8, "upper_mark_eV": -1.8}, "In 5p": {"electrons_per_atom": 2.2, "centre_eV": -3.97, "lower_mark_eV": -7.1, "upper_mark_eV": -0.8}}, "states_at_the_fermi_level_per_eV_per_atom": 0.51, "mean_states_per_eV_per_atom_in_ranges_from_the_fermi_level": {"−1.5 to 0 eV": 0.92, "−0.3 to 0 eV": 0.51, "0 to 0.3 eV": 0.51, "0 to 1.5 eV": 0.43}, "shares_at_the_fermi_level_percent": {"Pt 5d": 65, "La 5d": 11, "In 5p": 6, "La 4f": 2, "In 5s": 1, "the rest": 16}, "states_at_the_fermi_level_per_eV_per_atom_of_its_element": {"La 5d": 0.33, "La 4f": 0.053, "Pt 5d": 0.44, "In 5s": 0.061, "In 5p": 0.35}}, "structure": {"cell": {"a": 5.463, "b": 9.4, "c": 8.937}, "sites": [["La", "4k", 0, 0, 0.2286], ["Pt", "2b", 0.5, 0, 0], ["Pt", "4e", 0.25, 0.25, 0], ["Pt", "4f", 0.25, 0.25, 0.5], ["Pt", "8n", 0, 0.328, 0.2501], ["In", "2c", 0.5, 0, 0.5]], "relaxed_in": "r²SCAN", "starting_structure": "a guess, made by putting other elements into a known structure and scaling its cell"}, "ground_state": {"method": "r²SCAN", "program": "our DFT code", "energy_above_hull_meV_per_atom": 0, "magnetic_order": "none"}, "notes_on_the_results": {"notes": ["Within 1.5 eV of the Fermi level the density of states, per eV and atom and averaged over about 0.1 eV, is highest (1.91) at the lower end of that range. Within 1.5 eV of the Fermi level it is lowest (0.23) at +0.60 eV."]}, "run_times": {"this_property": ["Our DFT code, r²SCAN single point with density of states (12 atoms, 256 k-points, 1,568-point k-mesh for the density of states): 43 s on 16 vCPUs (AMD EPYC)."]}}